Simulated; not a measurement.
{"formula": "TlEu2Br6", "space_group": "P-31m", "property": "magnetic ground state among collinear orders", "method": {"name": "r²SCAN+rVV10", "program": "dft", "known_error": "On compounds whose moments are Eu's in our tests, it told rightly whether a magnet has a net moment or is an antiferromagnet in 40 of 65, gave a net moment to 25 of the 51 antiferromagnets, and gave moments to all 6 that have no magnetic order. Its competing phases and elements may have used any of our builds. Put on one zero, their energies agreed within 0.13 meV per atom in nine of ten, but about one magnetic run in fifty ended in another state."}, "notes": ["The moments are spins alone, and a site's is that within a sphere whose radius is about 0.4 of its atom's shortest bond.", "The values with spin–orbit coupling rest on a further run, with no atom moved and the spins started along c. All the others leave it out.", "The polarisation is averaged over about 0.1 eV.", "r²SCAN can make the volume of a compound of divalent Eu 5% too small."], "caution": "Some of these results are doubtful; see the notes after them.", "values": {"magnetic_order": "ferromagnetic", "kind_of_order_is_decided_in_this_method": true, "net_moment_μB_per_formula_unit": 13.0, "magnetisation_T": 0.45, "site_moments_μB": {"Eu": 6.5, "Br": -0.03}, "spin_polarisation_at_fermi_level_percent": 100, "whole_band_gap_of_the_insulating_spin_eV": 4.45, "with_spin_orbit": {"sizes_of_spin_moments_μB": {"Eu": 6.47}, "net_spin_moment_μB_per_formula_unit": 12.95}, "without_it_on_the_same_k_points": {"sizes_of_spin_moments_μB": {"Eu": 6.5}, "net_spin_moment_μB_per_formula_unit": 13.0}, "list_of_orders": [{"order": "parallel spins", "energy_meV_per_magnetic_atom": 0}, {"order": "spins opposed in 1/3 of the Eu–Eu pairs at 4.39 Å and all at 6.73 Å", "energy_meV_per_magnetic_atom": 4.0}, {"order": "spins opposed in 1/3 of the Eu–Eu pairs at 4.39 Å and none at 6.73 Å", "energy_meV_per_magnetic_atom": 4.1}, {"order": "spins opposed in 2/3 of the Eu–Eu pairs at 4.39 Å and none at 6.73 Å", "energy_meV_per_magnetic_atom": 9.0}, {"order": "spins opposed in all of the Eu–Eu pairs at 4.39 Å and all at 6.73 Å", "energy_meV_per_magnetic_atom": 16.6}]}, "structure": {"cell": {"a": 7.595, "c": 6.727}, "sites": [["Tl", "1a", 0, 0, 0], ["Eu", "2d", "1/3", "2/3", 0.5], ["Br", "6k", 0.3666, 0, 0.256]], "relaxed_in": "r²SCAN+rVV10", "starting_structure": "a guess, made by putting other elements into another crystal's structure, and relaxing or resizing it with learned potentials"}, "ground_state": {"method": "r²SCAN+rVV10", "program": "dft", "energy_above_hull_meV_per_atom": 16}, "notes_on_the_results": {"notes": ["By their coarse meshes of k-points, the list's energies can be several meV off.", "This is the lowest state found from 12 collinear starts. The list's distances and energies, per Eu, are from rougher runs with fewer k-points, on the structure relaxed from parallel spins. With the full k-points, and relaxed only where that promised a gain, the best other state lies 4.0 meV per Eu higher. The list leaves out further states, from +9.1 up.", "It is a half-metal, with its gap in the minority spin. r²SCAN puts europium's filled 4f states too high, which often closes a gap, and then makes its magnetic order and spin polarisation unreliable. In that functional the crystal's electrons nearly fill whole bands, so the real one may well be a semiconductor.", "Spin–orbit coupling takes the ground state's density of states at the Fermi level from 0.96 to 0.58 per eV per atom. So large a change may come from a sharp peak, and is then unreliable.", "r²SCAN+rVV10 can choose the wrong magnetic order in a metal."]}}